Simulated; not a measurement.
{"formula": "La2Cu3Si3", "space_group": "Amm2", "property": "Bader charges", "method": {"name": "r²SCAN, with Bader's analysis of the density", "program": "our DFT code", "known_error": "In our tests on over 100 crystals, our DFT code's and VASP's mean charges of an element differed by 0.01 e in the median, and by about 0.3 e at most, in perchlorates, where our DFT code's match a calculation with all the electrons."}, "notes": ["Sites are numbered by element in the order of the structure's list, and are given only where an element's atoms differ by 0.05 e or more.", "A Bader charge is not an oxidation state: in a salt it's usually smaller, and in an alloy it also counts how the atoms share the space.", "Our own script averages the atoms' charges, and gives any maximum of the density on a bond between two like atoms of a non-metal or metalloid to those atoms.", "Electrons between the atoms, as in an electride, count as an atom's unless the density has a maximum there."], "structure": {"cell": {"a": 4.168, "b": 4.218, "c": 16.996}, "sites": [["La", "2a", 0, 0, 0], ["La", "2b", 0.5, 0, 0.2209], ["Cu", "2a", 0, 0, 0.3614], ["Cu", "2a", 0, 0, 0.644], ["Cu", "2b", 0.5, 0, 0.8606], ["Si", "2a", 0, 0, 0.7857], ["Si", "2b", 0.5, 0, 0.4347], ["Si", "2b", 0.5, 0, 0.5775]], "relaxed_in": "r²SCAN", "starting_structure": "a guess, made by putting other elements into another crystal's structure, and relaxing or resizing it with learned potentials"}, "values": {"mean_charges_e": {"La": 1.52, "Cu": -0.38, "Si": -0.64}, "charges_of_unlike_sites_e": {"Cu1": -0.3, "Cu2": -0.53, "Cu3": -0.3, "Si1": -0.58, "Si2": -0.52, "Si3": -0.8}, "mean_basin_volumes_Å3": {"La": 21.4, "Cu": 15.7, "Si": 19.9}}, "ground_state": {"method": "r²SCAN", "program": "our DFT code", "energy_above_hull_meV_per_atom": 3, "magnetic_order": "none"}, "run_times": {"this_property": ["Our DFT code, r²SCAN single point with Bader charges (8 atoms, 576 k-points): 44 s on 4 vCPUs (AMD EPYC)."]}}